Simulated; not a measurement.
{"property": "binding of a point defect to a dislocation", "host": "Pt", "host_structure": "fcc", "dislocation": "1/2⟨110⟩ edge dislocation", "burgers_vector": "1/2⟨110⟩, 2.77 Å long", "line": "⟨112⟩", "glide_plane": "{111}", "defect": "Re in place of Pt", "series": ["Substitutes for Pt, and its vacancy, at the 1/2⟨110⟩ edge dislocation in Pt, by defect", "Re in place of Pt at the dislocations of Pt, by dislocation", "Substitutional Re at the 1/2⟨110⟩ edge dislocation in fcc elements, by host"], "definition": "The defect's energy in the perfect crystal less that at its best place found at the core, each over the same cell without it, so that a positive value means attraction. The defect is defined by the atoms added and removed, and may take any shape.", "cell": "A periodic cell of 744 atoms, 9.6 Å long along the line, has two straight dislocations of opposite sign. Each lies 25 Å from the nearest other, and the cell was strained to cancel its mean normal stresses across the line, which leaves shear stresses of up to 0.5 GPa. Like dislocations repeat every 43 Å on a glide plane, which makes a split or spread core narrower than a lone one. One dislocation takes the defect.", "method": "Plane-wave PAW DFT in our DFT code, at 0 K, with no vibrations or spin–orbit coupling. Every run has a cutoff of 330 eV (the middle of its fade, and below the program's default for many elements), with our DFT code's larger frozen core for Pt, and Gaussian smearing of 0.25 eV. PBEsol relaxed the structures, at its own lattice. The values in r²SCAN and RPBE are single points on those, scaled to each one's own volume. Each supercell's energy follows our DFT code's search for lower electronic states, magnetic ones included. The reference is a perfect supercell of 288 atoms with the same length along the line. Forces are under 0.02 eV/Å, with the atoms over 11 Å across the line from the defect held, on a 1×1×2 k-mesh that is shifted by a quarter step. Half-shifted meshes of 2×2×7 and 3×3×7 in the two cells, run from the same moments with no new search, change PBEsol's binding by +0.01 eV, which is added to each method's value. They also decide between places within 0.08 eV.", "search": "At the core the learned potential PET-MAD made 47 relaxations, from unlike sites and from random leaps. DFT relaxed 6 structures: the lowest of those and some sites picked for their strain or bonding. The perfect crystal was searched likewise, with 1 in DFT.", "known_errors": "This kind of calculation narrowly missed its check against measurements. r²SCAN gave 9 of 13 bindings within a factor of 1.5 (median error 18%), while H in Al, N in Fe, O in Ta and Ag in Al were 36 to 70% too weak. Differences between like cases had 13 of 16 signs right, but a median error of 53%, where 50% was allowed. That covers only the hosts Al, Fe, Ni, Cu, Ag, Ta and W. In a test with embedded-atom potentials, this cell bound a vacancy 16% more strongly in Al and 26% more strongly in Cu than a cell over twice as wide. In 5 DFT repeats, a line at least half as long again changed the binding by 0.015 eV (3%) on average. In 11 random cases, a search twice as wide and from another seed changed none by over 0.03 eV (3%). On nine bindings in Al, Cu, Mo and W, eight of them in smaller cells, r²SCAN in VASP differed by 0.012 eV (2%) on average, and by at most 0.035 eV (9%). On 27 in Al, Nb and Ta it differed by 0.029 eV (4%) on average, and most for Fe, whose moments differed too: by 0.12 eV (14%) in Ta, and by 0.23 eV in Nb, where our DFT code found no binding. In 58 tests of r²SCAN, PBEsol and RPBE on small cells, these settings gave forces within 0.5% of those at 600 eV with the default cores.", "doubts": ["Some of these results are doubtful; see the notes after them."], "binding_energy_eV": {"PBEsol": -0.12, "r²SCAN": -0.15, "RPBE": -0.11}, "agreement": "All find repulsion. They span 0.04 eV, or 32% of their mean size.", "by_place": {"about": "PBEsol's binding at each unlike place that it relaxed, on the relaxations' mesh, plus the finer meshes' change of the best place's binding. So the other rows can be 0.1 eV off.", "columns": ["x from the core's middle (Å)", "y", "the clean site's volume (% over the crystal's)", "nearest atoms", "binding (eV)"], "rows": [[-4.5, -3.2, -1.2, "12 Pt at 2.66–2.76 Å", -0.12], [7.8, -12.2, -0.1, "12 Pt at 2.72–2.74 Å", -0.02, "between the dislocations"], [-3.1, -1.0, -1.6, "11 Pt at 2.59–2.76 Å", -0.17], [3.5, -1.0, -1.5, "11 Pt at 2.59–2.76 Å", -0.17], [-0.5, -0.9, -1.0, "12 Pt at 2.60–2.88 Å", -0.18], [-0.5, 1.4, 8.3, "12 Pt at 2.64–2.93 Å", -0.24]]}, "structures_in_PBEsol": {"about": "Of the main states. Atoms are given in Å from the guest, with z along the line, and at the core y normal to {111}. The crystal's nearest neighbours are 2.77 Å apart. A Löwdin charge depends on its basis, and suits only a comparison of the two places.", "clean_core": {"atoms_unlike_the_crystal's_by_common_neighbour_analysis_in_4.80_ang_of_line": {"hcp": 6, "other": 8}}, "at_the_core": {"ang_from_the_core's_middle": 5.5, "side": "the extra half-plane's (compressed)", "clean_site's_Voronoi_volume_percent_over_the_crystal's": -1.2, "nearest_atoms": "12 Pt at 2.66–2.76 Å", "ang_off_its_site": 0.02, "host_atoms_that_moved_over_0.3_bonds": 0, "Lowdin_charge_e": 0.2, "moment_added_to_the_cell_muB": 0.0, "atoms": ["Re 0.00 0.00 0.00", "Pt 2.66 -0.07 -0.03", "Pt -2.67 0.14 0.02", "Pt -1.39 -2.17 -0.77", "Pt 1.33 -0.04 2.35", "Pt -1.35 0.06 -2.36", "Pt 1.32 -0.05 -2.38", "Pt -1.34 0.07 2.37", "Pt -1.20 2.32 0.81", "Pt -0.05 -2.24 1.59", "Pt 1.29 -2.29 -0.78", "Pt 1.44 2.22 0.75", "Pt 0.11 2.26 -1.59", "Pt -2.56 2.46 -1.56", "Pt -2.78 -2.17 1.63", "Pt 2.68 -2.38 1.62", "Pt -0.05 -2.30 -3.21", "Pt 2.75 2.26 -1.71", "Pt 0.12 2.31 3.21"]}, "in_the_perfect_crystal": {"nearest_atoms": "12 Pt at 2.72–2.73 Å", "ang_off_its_site": 0.01, "host_atoms_that_moved_over_0.3_bonds": 0, "Lowdin_charge_e": 0.22, "moment_added_to_the_cell_muB": 0.0, "atoms": ["Re 0.00 0.00 0.00", "Pt 0.00 2.23 -1.57", "Pt 0.00 -2.23 1.57", "Pt -1.36 -2.22 -0.79", "Pt 1.36 -2.23 -0.79", "Pt 1.36 2.22 0.79", "Pt 2.73 0.00 0.00", "Pt -1.36 2.23 0.79", "Pt -2.73 0.00 0.00", "Pt -1.36 0.00 2.36", "Pt 1.36 0.00 -2.36", "Pt 1.36 0.00 2.37", "Pt -1.36 0.00 -2.37", "Pt 2.79 2.27 -1.61", "Pt -2.79 2.27 -1.61", "Pt 2.79 -2.27 1.61", "Pt -2.79 -2.27 1.61", "Pt 0.00 -2.27 -3.22", "Pt 0.00 2.27 3.22"]}}, "notes_on_the_results": {"doubts": ["The defect is hardly bound or is repelled, so the value is only that of the best place tried, 6 Å from the core's middle, and would tend to zero farther out."]}, "run_times": ["PBEsol relaxation of the host alone in the dipole's cell, with a search for lower electronic states, in our DFT code (744 atoms): 290 s on one H100.", "a search of a defect's sites and shapes, with the learned potential PET-MAD, 2 runs (288 to 744 atoms): 119 to 291 s each on 16 vCPUs (AMD EPYC 9755).", "PBEsol relaxation of the defect in the dipole's cell, with a search for lower electronic states, in our DFT code, 6 runs (744 atoms): 234 to 257 s each on one H100.", "PBEsol single point of the host alone in the dipole's cell, on a finer mesh, in our DFT code (744 atoms): 273 s on one H100.", "PBEsol single point of the defect in the dipole's cell, on a finer mesh, in our DFT code, 3 runs (744 atoms): 165 to 265 s each on one H100.", "r²SCAN single point of the defect in the dipole's cell, with a search for lower electronic states, in our DFT code (744 atoms): 422 s on one H100.", "r²SCAN single point of the host alone in the dipole's cell, with a search for lower electronic states, in our DFT code (744 atoms): 395 s on one H100.", "RPBE single point of the defect in the dipole's cell, with a search for lower electronic states, in our DFT code (744 atoms): 222 s on one H100.", "RPBE single point of the host alone in the dipole's cell, with a search for lower electronic states, in our DFT code (744 atoms): 213 s on one H100.", "PBEsol relaxation of the host alone in the perfect supercell, with a search for lower electronic states, in our DFT code (288 atoms): 32 s on one H100.", "PBEsol relaxation of the defect in the perfect supercell, with a search for lower electronic states, in our DFT code (288 atoms): 35 s on one H100.", "PBEsol single point of the host alone in the perfect supercell, on a finer mesh, in our DFT code (288 atoms): 36 s on one H100.", "PBEsol single point of the defect in the perfect supercell, on a finer mesh, in our DFT code (288 atoms): 31 s on one H100.", "r²SCAN single point of the defect in the perfect supercell, with a search for lower electronic states, in our DFT code (288 atoms): 57 s on one H100.", "r²SCAN single point of the host alone in the perfect supercell, with a search for lower electronic states, in our DFT code (288 atoms): 52 s on one H100.", "RPBE single point of the defect in the perfect supercell, with a search for lower electronic states, in our DFT code (288 atoms): 33 s on one H100.", "RPBE single point of the host alone in the perfect supercell, with a search for lower electronic states, in our DFT code (288 atoms): 32 s on one H100."]}